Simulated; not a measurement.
{"material": "Pnma LaYO₃(100) on P-4m2 AlInP₂(001) [zincblende (100)]", "family": "junctions of semiconductors and insulators", "design": {"substrate": "AlInP2", "film": "LaYO3", "fit": 1}, "method": "One abrupt interface between two stoichiometric slabs in vacuum, at 0 K, with the film strained to the substrate. Indices are on the axes of each space group's standard setting. Each crystal was relaxed beforehand in r²SCAN+rVV10 in VASP. The learned potential PET-MAD ranked its faces and endings, and with D3 chose the arrangement, and but for magnetic metals and some other magnets set the film's thinning and inner displacements and each slab's far face, which DFT holds as they are. r²SCAN+rVV10 in our DFT code (PAW, 480 eV, dipole correction) relaxed up to 6 Å on each side of the interface, and the same atoms of each slab alone, for up to three pairs of endings. The values are those of the pair with the highest work of separation less the cost of its two cuts, which is the potential's less what the bare slabs gain in DFT. Band edges are those of the unstrained bulk crystals in HSE06, plus any spin–orbit shift from r²SCAN in VASP, lined up by the atoms' potentials in each slab's middle, and followed to the interface along any field there.", "check_against_measurements": {"summary": "The valence offsets were compared with published measurements on 103 pairs, whatever face was measured, and the conduction offsets on 40, many of them derived from measured gaps. They were 0.91 and 0.93 eV off (root mean square). Half of the valence offsets were within 0.38 eV, but 19 missed by over 1 eV, and the worst by 3.9 eV. Sorted afterwards, those with a face that is said to be made neutral by a partly filled plane, or with a warning of a field, did no better than predicting no change, and those with a gap of over 6 eV were about 1.2 eV off. The work and the dipole are unchecked. About a fifth of the library was added after this comparison: most of its magnets, ordered alloys and semimetals, every crystal of over 24 atoms, and those with Pr, Nd or a noble gas.", "properties": {"valence offset": {"bar": "missed, with a mean error in a change of 0.92 eV, against a bar of 0.35 and 1.76 for predicting no change", "least_change_taken_as_resolved": "0.95 eV"}, "conduction offset": {"bar": "missed, with a mean error in a change of 0.70 eV, against a bar of 0.35 and 1.42 for predicting no change", "least_change_taken_as_resolved": "0.95 eV"}}}, "warnings": ["Under this face, AlInP₂'s ordered cell has planes with unlike shares of In and Al, where a random alloy's are alike. So its bare levels and the values belong to this ordering and ending, and needn't be the alloy's.", "AlInP₂ is a small ordered cell, which stands for a crystal whose mixed atoms are usually disordered. Its gap and band edges may differ from a random one's by a few tenths of an eV.", "Nothing tests how far the two crystals would react in time, or whether this interface could be grown. Other faces, endings or oxygen contents can give very different values."], "caution": "Some of these results are doubtful; see the notes after them.", "substrate": {"formula": "AlInP2", "space_group": "P-4m2", "lattice_lengths_A": [4.0, 4.0, 5.688], "face": "(001)", "cells_in_the_ending": 2, "outer_planes_before_relaxing": "In, P₂ at 1.5 Å, Al₂ at 2.8 Å", "on_the_relaxed_bare_face": "each element's outermost atom lies at a depth of 0.0 Å for In, 0.4 Å for P and 1.7 Å for Al", "hse06_gap_eV": 2.19, "r2scan_rvv10_gap_without_spin_orbit_coupling_eV": 1.84, "spin_orbit_coupling_included": true, "bare_ionisation_energy_eV": 5.23, "bare_electron_affinity_eV": 3.05}, "film": {"formula": "LaYO3", "space_group": "Pnma", "lattice_lengths_A": [6.075, 8.487, 5.868], "face": "(100)", "cells_in_the_ending": 1, "outer_planes_before_relaxing": "O₂, LaO at 0.8 Å, Y₂ at 1.2 Å, LaO at 1.5 Å", "on_the_relaxed_bare_face": "each element's outermost atom lies at a depth of 0.0 Å for O, 0.6 Å for La and 0.8 Å for Y", "note": "The lattice lengths are the unstrained crystal's, and the bare levels the strained film's.", "hse06_gap_eV": 6.36, "r2scan_rvv10_gap_without_spin_orbit_coupling_eV": 4.99, "spin_orbit_coupling_included": true, "bare_ionisation_energy_eV": 6.56, "bare_electron_affinity_eV": 0.21}, "fit": "2 cells of LaYO₃(100) on 6 of AlInP₂(001), with [001] along [110], in 96.0 Å² and 216 atoms; the film is strained by +0.0% and −3.6% in the plane and +1.6% along its normal", "values": {"valence_offset_eV": -2.39, "conduction_offset_eV": 1.78, "work_of_separation_J_per_m2": 0.95, "shortest_distance_across_A": 2.13, "interface_dipole_eV": -1.06, "alignment": "straddling (type I), with the lower conduction edge in AlInP₂ and the higher valence edge in AlInP₂"}, "standard_errors": {}, "definitions": {"valence_offset_eV": "The film's valence edge less the substrate's.", "conduction_offset_eV": "The film's conduction edge less the substrate's.", "work_of_separation_J_per_m2": "The energy to part the interface into two relaxed slabs, with the film still strained.", "shortest_distance_across_A": "The shortest distance between an atom of the substrate and one of the film.", "interface_dipole_eV": "How far joining raises the film's levels against the substrate's, from where a common vacuum level puts them."}, "search": ["the learned potential PET-MAD, with D3's dispersion, relaxed 32 placings, and has a work of separation of 1.05 J/m² for this one", "AlInP₂(001) is made neutral by a partly filled outer plane, and ends, before relaxing and in 2 cells of its face, in In, P₂ at 1.5 Å, Al₂ at 2.8 Å", "LaYO₃ ends, before relaxing and in one cell of its face, in O₂, LaO at 0.8 Å, Y₂ at 1.2 Å, LaO at 1.5 Å", "AlInP₂'s indices are on its ordered cell's axes, and its (001) is the (100) face of its parent zincblende"], "other_endings": [], "bonding": "shortest distance across 2.13 Å (O–In, the film's atom first); contacts within 1.17 times their covalent radii and 0.7 Å of both atoms' shortest: O–In 3.1 per nm² at 2.13–2.16 Å, Y–P 2.1 per nm² at 3.25–3.39 Å, La–P 2.1 per nm² at 3.27–3.66 Å", "structure": {"cell_A": [[4.0, 4.0, 0.0], [-11.999, 11.999, 0.0], [0.0, 0.0, 53.76]], "symbols": "In P P Al Al P P In In P P Al Al P P In In P P Al Al P P In In P P Al Al P P In In P P Al Al P P In In P P Al Al P P In In P P Al Al P P In In P P Al Al P P In In P P Al Al P P In In P P Al Al P P In In P P Al Al P P In In P P Al Al P P In O O O La Y Y La O O O O O O La Y Y La O O O O O O La Y Y La O O O O O O La Y Y La O O O O O O La Y Y La O O O O O O La Y Y La O O O O O O La Y Y La O O O O O O La Y Y La O O O O O O La Y Y La O O O O O O La Y Y La O O O O O O La Y Y La O O O O O O La Y Y La O O O", "substrate_atoms": 96, "positions_from_the_learned_potential_A": [[-0.0, 0.01, 7.05], [-0.0, 5.65, 7.35], [-0.0, 2.36, 7.35], [2.0, 2.0, 8.71], [2.0, 6.0, 8.71], [2.02, 4.0, 10.03], [-2.02, 4.0, 10.03], [0.0, 0.0, 11.57], [-0.0, 4.0, 11.57], [0.0, 6.0, 13.12], [-0.0, 2.0, 13.12], [2.0, 2.0, 14.41], [2.0, 6.0, 14.41], [2.0, 4.0, 15.71], [-2.0, 4.0, 15.71], [0.0, 0.0, 17.26], [-0.0, 4.0, 17.26], [0.0, 6.0, 18.81], [-0.0, 2.0, 18.81], [2.0, 2.0, 20.1], [2.0, 6.0, 20.1], [2.0, 4.0, 21.4], [-2.0, 4.0, 21.4], [0.0, 0.02, 22.98], [0.0, 4.04, 22.95], [-0.03, 5.99, 24.56], [0.03, 2.06, 24.51], [-9.96, 13.97, 25.82], [-1.98, 2.02, 25.81], [2.46, 4.03, 27.11], [-2.26, 3.98, 27.19], [0.11, 3.84, 27.71], [-4.0, 4.01, 7.05], [-4.0, 9.65, 7.35], [-4.0, 6.36, 7.35], [-2.0, 6.0, 8.71], [-2.0, 10.0, 8.71], [-1.98, 8.0, 10.03], [-6.02, 8.0, 10.03], [-0.0, 8.0, 11.57], [-4.0, 8.0, 11.57], [-4.0, 10.0, 13.12], [-4.0, 6.0, 13.12], [-2.0, 6.0, 14.41], [-2.0, 10.0, 14.41], [-2.0, 8.0, 15.71], [-6.0, 8.0, 15.71], [-0.0, 8.0, 17.26], [-4.0, 8.0, 17.26], [-4.0, 10.0, 18.81], [-4.0, 6.0, 18.81], [-2.0, 6.0, 20.1], [-2.0, 10.0, 20.1], [-2.0, 8.0, 21.4], [-6.0, 8.0, 21.4], [0.0, 8.0, 23.0], [-4.0, 7.94, 22.91], [-4.01, 9.92, 24.44], [-3.98, 6.03, 24.54], [-2.02, 6.04, 25.94], [-6.01, 6.04, 25.78], [-1.83, 8.13, 27.27], [-6.53, 8.0, 27.04], [-4.24, 8.49, 27.59], [-8.0, 8.01, 7.05], [-8.0, 13.65, 7.35], [-8.0, 10.36, 7.35], [-6.0, 10.0, 8.71], [-6.0, 14.0, 8.71], [-5.98, 12.0, 10.03], [-10.01, 12.0, 10.03], [-4.0, 12.0, 11.57], [-8.0, 12.0, 11.57], [-8.0, 14.0, 13.12], [-8.0, 10.0, 13.12], [-6.0, 10.0, 14.41], [-6.0, 14.0, 14.41], [-6.0, 12.0, 15.71], [-10.0, 12.0, 15.71], [-4.0, 12.0, 17.26], [-8.0, 12.0, 17.26], [-8.0, 14.0, 18.81], [-8.0, 10.0, 18.81], [-6.0, 10.0, 20.1], [-6.0, 14.0, 20.1], [-6.0, 12.0, 21.4], [-10.0, 12.0, 21.4], [-4.0, 11.97, 22.95], [-8.0, 12.02, 22.9], [-8.0, 13.96, 24.49], [-8.05, 10.03, 24.41], [-6.06, 9.99, 25.67], [-6.0, 13.96, 25.77], [-5.56, 11.93, 27.01], [-10.29, 11.93, 27.21], [-7.88, 11.81, 27.56], [-3.95, 4.13, 46.71], [-6.77, 6.95, 46.71], [-3.31, 7.59, 46.23], [-1.88, 3.02, 46.12], [-4.21, 9.55, 45.83], [-1.34, 6.69, 45.83], [-4.87, 6.03, 45.68], [0.54, 5.44, 45.69], [-2.07, 4.91, 44.63], [0.01, 2.83, 44.63], [-1.04, 7.65, 43.96], [-3.25, 9.86, 43.96], [-4.35, 6.55, 43.24], [0.03, 4.93, 43.18], [-6.34, 7.54, 42.82], [-3.36, 4.56, 42.83], [-2.79, 8.11, 42.43], [-2.36, 2.54, 42.49], [-1.69, 5.35, 41.6], [0.46, 3.21, 41.6], [-0.55, 8.21, 40.93], [-2.69, 10.35, 40.93], [-3.38, 7.52, 40.09], [-1.78, 3.12, 40.07], [-4.37, 9.53, 39.72], [-1.36, 6.53, 39.72], [-4.94, 5.95, 39.37], [0.65, 5.55, 39.35], [-2.19, 4.86, 38.52], [-0.04, 2.72, 38.51], [-1.04, 7.72, 37.84], [-3.19, 9.85, 37.84], [-4.35, 6.55, 37.0], [0.05, 4.95, 36.98], [-6.36, 7.53, 36.63], [-3.37, 4.53, 36.64], [-2.78, 8.12, 36.28], [-2.38, 2.52, 36.26], [-1.69, 5.35, 35.43], [0.46, 3.21, 35.43], [-0.55, 8.21, 34.76], [-2.69, 10.35, 34.75], [-3.35, 7.57, 33.79], [-1.83, 3.13, 33.9], [-4.34, 9.58, 33.53], [-1.36, 6.54, 33.6], [-4.92, 5.91, 33.13], [0.62, 5.5, 33.3], [-2.25, 4.91, 32.35], [-0.07, 2.58, 32.43], [-0.85, 7.79, 31.79], [-3.02, 10.0, 31.74], [-4.45, 6.4, 30.62], [0.02, 5.03, 31.0], [-6.31, 7.64, 30.37], [-3.23, 4.51, 30.26], [-2.71, 7.92, 30.43], [-2.39, 2.52, 30.37], [-1.67, 5.89, 29.78], [0.69, 3.16, 29.62], [-9.95, 10.13, 46.71], [-0.77, 0.95, 46.71], [-9.31, 13.59, 46.23], [-7.88, 9.02, 46.12], [1.79, 3.55, 45.83], [-7.34, 12.69, 45.83], [-10.87, 12.03, 45.68], [-5.46, 11.44, 45.69], [-8.07, 10.91, 44.63], [-5.99, 8.83, 44.63], [-7.04, 13.65, 43.96], [2.75, 3.86, 43.96], [-10.35, 12.55, 43.24], [-5.97, 10.93, 43.18], [-0.34, 1.55, 42.82], [-9.36, 10.56, 42.83], [-8.79, 14.11, 42.43], [-8.36, 8.54, 42.49], [-7.69, 11.35, 41.6], [-5.54, 9.21, 41.6], [-6.55, 14.21, 40.93], [3.31, 4.35, 40.93], [-9.38, 13.52, 40.09], [-7.78, 9.12, 40.07], [1.63, 3.53, 39.72], [-7.36, 12.53, 39.72], [-10.94, 11.95, 39.37], [-5.35, 11.55, 39.35], [-8.19, 10.86, 38.52], [-6.04, 8.72, 38.51], [-7.04, 13.72, 37.84], [2.81, 3.85, 37.84], [-10.35, 12.55, 37.0], [-5.94, 10.95, 36.98], [-0.36, 1.53, 36.63], [-9.37, 10.53, 36.64], [-8.78, 14.12, 36.28], [-8.38, 8.52, 36.26], [-7.69, 11.35, 35.43], [-5.54, 9.21, 35.43], [-6.55, 14.21, 34.76], [3.31, 4.35, 34.75], [-9.37, 13.52, 33.93], [-7.76, 9.12, 33.87], [1.63, 3.5, 33.58], [-7.37, 12.56, 33.52], [-10.96, 11.95, 33.21], [-5.37, 11.57, 33.11], [-8.36, 10.88, 32.44], [-5.97, 8.79, 32.21], [-7.1, 13.83, 31.66], [2.76, 3.82, 31.66], [-10.45, 12.53, 30.83], [-5.79, 11.0, 30.71], [-0.47, 1.58, 30.54], [-9.32, 10.54, 30.55], [-8.99, 14.07, 30.14], [-8.29, 8.63, 30.31], [-7.78, 11.9, 29.69], [-4.72, 9.17, 29.57]], "relaxed_positions_A": [[-0.0, 0.01, 7.05], [-0.0, 5.65, 7.35], [-0.0, 2.36, 7.35], [2.0, 2.0, 8.71], [2.0, 6.0, 8.71], [2.02, 4.0, 10.03], [-2.02, 4.0, 10.03], [0.0, 0.0, 11.57], [0.0, 4.0, 11.57], [0.0, 6.0, 13.12], [0.0, 2.0, 13.12], [2.0, 2.0, 14.41], [2.0, 6.0, 14.41], [2.0, 4.0, 15.71], [-2.0, 4.0, 15.71], [0.0, 0.0, 17.26], [0.0, 4.0, 17.26], [0.0, 6.0, 18.81], [0.0, 2.0, 18.81], [2.0, 2.0, 20.1], [2.0, 6.0, 20.1], [2.0, 4.0, 21.4], [-2.0, 4.0, 21.4], [0.0, 0.02, 22.97], [-0.0, 4.04, 22.95], [-0.03, 6.0, 24.56], [0.03, 2.05, 24.51], [-9.96, 13.98, 25.83], [-1.98, 2.02, 25.8], [2.44, 4.03, 27.12], [-2.28, 3.98, 27.19], [0.09, 3.89, 27.73], [-4.0, 4.01, 7.05], [-4.0, 9.65, 7.35], [-4.0, 6.36, 7.35], [-2.0, 6.0, 8.71], [-2.0, 10.0, 8.71], [-1.98, 8.0, 10.03], [-6.02, 8.0, 10.03], [0.0, 8.0, 11.57], [-4.0, 8.0, 11.57], [-4.0, 10.0, 13.12], [-4.0, 6.0, 13.12], [-2.0, 6.0, 14.41], [-2.0, 10.0, 14.41], [-2.0, 8.0, 15.71], [-6.0, 8.0, 15.71], [0.0, 8.0, 17.26], [-4.0, 8.0, 17.26], [-4.0, 10.0, 18.81], [-4.0, 6.0, 18.81], [-2.0, 6.0, 20.1], [-2.0, 10.0, 20.1], [-2.0, 8.0, 21.4], [-6.0, 8.0, 21.4], [0.0, 8.0, 22.99], [-4.0, 7.94, 22.91], [-3.99, 9.92, 24.43], [-3.98, 6.02, 24.54], [-2.02, 6.04, 25.95], [-6.01, 6.03, 25.79], [-1.84, 8.14, 27.3], [-6.52, 8.01, 27.02], [-4.25, 8.53, 27.6], [-8.0, 8.01, 7.05], [-8.0, 13.65, 7.35], [-8.0, 10.36, 7.35], [-6.0, 10.0, 8.71], [-6.0, 14.0, 8.71], [-5.98, 12.0, 10.03], [-10.01, 12.0, 10.03], [-4.0, 12.0, 11.57], [-8.0, 12.0, 11.57], [-8.0, 14.0, 13.12], [-8.0, 10.0, 13.12], [-6.0, 10.0, 14.41], [-6.0, 14.0, 14.41], [-6.0, 12.0, 15.71], [-10.0, 12.0, 15.71], [-4.0, 12.0, 17.26], [-8.0, 12.0, 17.26], [-8.0, 14.0, 18.81], [-8.0, 10.0, 18.81], [-6.0, 10.0, 20.1], [-6.0, 14.0, 20.1], [-6.0, 12.0, 21.4], [-10.0, 12.0, 21.4], [-4.0, 11.96, 22.94], [-8.0, 12.02, 22.9], [-8.0, 13.97, 24.48], [-8.05, 10.02, 24.39], [-6.06, 9.99, 25.64], [-6.0, 13.95, 25.76], [-5.56, 11.91, 26.99], [-10.27, 11.92, 27.21], [-7.88, 11.78, 27.56], [-3.95, 4.13, 46.74], [-6.77, 6.95, 46.73], [-3.31, 7.59, 46.25], [-1.87, 3.02, 46.14], [-4.21, 9.56, 45.85], [-1.34, 6.69, 45.85], [-4.86, 6.03, 45.71], [0.54, 5.44, 45.71], [-2.07, 4.91, 44.65], [0.01, 2.83, 44.65], [-1.04, 7.65, 43.98], [-3.25, 9.86, 43.98], [-4.34, 6.55, 43.26], [0.04, 4.93, 43.21], [-6.34, 7.55, 42.84], [-3.35, 4.56, 42.85], [-2.79, 8.11, 42.45], [-2.36, 2.54, 42.51], [-1.69, 5.35, 41.62], [0.47, 3.21, 41.63], [-0.54, 8.21, 40.95], [-2.69, 10.35, 40.95], [-3.37, 7.52, 40.11], [-1.78, 3.12, 40.09], [-4.36, 9.53, 39.74], [-1.36, 6.53, 39.74], [-4.94, 5.95, 39.39], [0.65, 5.55, 39.37], [-2.19, 4.86, 38.54], [-0.03, 2.72, 38.53], [-1.03, 7.72, 37.86], [-3.18, 9.86, 37.86], [-4.35, 6.55, 37.02], [0.06, 4.95, 37.0], [-6.36, 7.53, 36.66], [-3.36, 4.54, 36.66], [-2.78, 8.12, 36.31], [-2.38, 2.52, 36.29], [-1.69, 5.35, 35.45], [0.47, 3.21, 35.45], [-0.54, 8.21, 34.78], [-2.69, 10.35, 34.77], [-3.35, 7.57, 33.79], [-1.83, 3.13, 33.91], [-4.34, 9.57, 33.55], [-1.36, 6.54, 33.62], [-4.91, 5.91, 33.13], [0.62, 5.5, 33.33], [-2.26, 4.93, 32.36], [-0.05, 2.58, 32.45], [-0.84, 7.77, 31.81], [-3.03, 10.01, 31.76], [-4.45, 6.39, 30.61], [0.02, 5.03, 31.02], [-6.31, 7.65, 30.39], [-3.24, 4.5, 30.25], [-2.71, 7.92, 30.45], [-2.38, 2.53, 30.41], [-1.66, 5.88, 29.77], [0.69, 3.16, 29.63], [-9.95, 10.13, 46.74], [-0.77, 0.95, 46.73], [-9.3, 13.59, 46.25], [-7.87, 9.02, 46.14], [1.79, 3.56, 45.85], [-7.34, 12.69, 45.85], [-10.86, 12.03, 45.71], [-5.46, 11.44, 45.71], [-8.07, 10.91, 44.65], [-5.99, 8.83, 44.65], [-7.04, 13.65, 43.98], [2.75, 3.86, 43.98], [-10.34, 12.55, 43.26], [-5.96, 10.93, 43.21], [-0.34, 1.55, 42.84], [-9.35, 10.56, 42.85], [-8.79, 14.11, 42.45], [-8.36, 8.54, 42.51], [-7.69, 11.35, 41.62], [-5.53, 9.21, 41.63], [-6.54, 14.21, 40.95], [3.31, 4.35, 40.95], [-9.37, 13.52, 40.11], [-7.78, 9.12, 40.09], [1.64, 3.53, 39.74], [-7.36, 12.53, 39.74], [-10.94, 11.95, 39.39], [-5.35, 11.55, 39.37], [-8.19, 10.86, 38.54], [-6.03, 8.72, 38.53], [-7.03, 13.72, 37.86], [2.82, 3.86, 37.86], [-10.35, 12.55, 37.02], [-5.94, 10.95, 37.0], [-0.36, 1.53, 36.66], [-9.36, 10.54, 36.66], [-8.78, 14.12, 36.31], [-8.38, 8.52, 36.29], [-7.69, 11.35, 35.45], [-5.53, 9.21, 35.45], [-6.54, 14.21, 34.78], [3.31, 4.35, 34.77], [-9.37, 13.52, 33.94], [-7.76, 9.11, 33.89], [1.64, 3.51, 33.6], [-7.36, 12.56, 33.55], [-10.96, 11.95, 33.22], [-5.37, 11.57, 33.14], [-8.34, 10.89, 32.45], [-5.96, 8.76, 32.25], [-7.08, 13.82, 31.68], [2.77, 3.83, 31.68], [-10.44, 12.53, 30.82], [-5.79, 11.0, 30.75], [-0.47, 1.59, 30.55], [-9.31, 10.54, 30.57], [-8.99, 14.08, 30.16], [-8.28, 8.63, 30.32], [-7.77, 11.88, 29.69], [-4.74, 9.18, 29.6]], "largest_force_eV_per_A": 0.035}, "notes_on_the_results": {"warnings": ["AlInP₂'s bare levels, and so the dipole, are those of its partly filled plane, and may be far from a real surface's. So may the line-up, where the crystals hardly bond."]}, "run_times": ["structure search with the learned potential PET-MAD and D3 (216 atoms): 767 s on 16 vCPUs (AMD EPYC).", "r²SCAN+rVV10 potentials and edges of a bulk crystal in our DFT code, 2 runs (4 to 20 atoms): 5 to 8 s each on 16 vCPUs (AMD EPYC).", "HSE06 band edges of a bulk crystal in our DFT code (4 atoms): 7 s on 16 vCPUs (AMD EPYC).", "HSE06 band edges of a bulk crystal in our DFT code (20 atoms): 29 s on 60 vCPUs (AMD EPYC).", "r²SCAN+rVV10 relaxation of a slab in our DFT code, 3 runs (96 to 216 atoms): 165 to 1,107 s each on 16 vCPUs (AMD EPYC, Intel Xeon).", "r²SCAN+rVV10 single point of a slab in our DFT code, 3 runs (96 to 216 atoms): 90 to 375 s each on 16 vCPUs (AMD EPYC, Intel Xeon)."]}